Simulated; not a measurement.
{"formula": "FrAsS3", "space_group": "Immm", "property": "relaxed structure and formation energy", "method": {"name": "r²SCAN+rVV10", "program": "dft", "known_error": "On compounds with a large volume per atom in our tests, it missed measured formation enthalpies by 0.06 eV per atom and volumes by 1.7% on average."}, "notes": ["A learned potential took the relaxation's first steps, and DFT finished it. No distortion of lower symmetry was looked for, except any that an order of spins or orbitals brings, so the crystal may be unstable against one.", "The values with spin–orbit coupling rest on a further run, with no atom moved. All the others leave it out.", "The hull is built from a list of measured and predicted phases of these elements, in the same method. Most of those were relaxed by a learned potential and then loosely by DFT, which in a few left the potential's cell as it was.", "A label such as S1 counts that element's sites, in the structure's order.", "Our list of phases has no other structure of this formula, so none was compared.", "Nearly all the compounds of Fr from which the hull is built are copies of like elements' compounds, so a missing competing phase is likelier than usual.", "Francium has no stable isotope, so this crystal is radioactive.", "The gap in r²SCAN+rVV10 is typically 20 to 30% too narrow, by our tests."], "values": {"formation_energy_eV_per_atom": -0.598, "energy_above_hull_meV_per_atom": 32, "band_gap_eV": 1.67, "gap_is_direct": false, "least_direct_gap_eV": 1.68, "density_g_per_cm3": 4.12, "volume_Å3_per_atom": 31.74, "magnetic_order": "none", "formation_energy_with_spin_orbit_eV_per_atom": -0.598, "band_gap_with_spin_orbit_eV": 1.66, "least_direct_gap_with_spin_orbit_eV": 1.66, "dimensions_of_bonding": 3, "is_polar": false, "nearest_neighbours_Å": {"As–S": 2.1, "Fr–S": 3.68}, "neighbours": {"Fr": "10 S (2 at 3.68, 4 at 3.73 and 4 at 3.83 Å)", "As": "4 S (2 at 2.10 and 2 at 2.28 Å) [AsS₄ tetrahedron, angles 93 to 119°]", "S1": "2 As at 2.28 Å (87° apart) and 2 Fr at 3.68 Å", "S2": "1 As at 2.10 Å and 4 Fr (2 at 3.73 and 2 at 3.83 Å)"}, "shortest_distances_of_other_pairs_Å": {"Fr–As": 4.08}, "lowest_mixture_of_other_formulas": [{"formula": "Fr3AsS4", "space_group": "Pnma", "share_of_atoms": 0.436, "formation_energy_eV_per_atom": -1.056, "structure_is_by_analogy": true}, {"formula": "Fr2As8S13", "space_group": "Pbcn", "share_of_atoms": 0.418, "formation_energy_eV_per_atom": -0.402, "structure_is_by_analogy": true}, {"formula": "S", "share_of_atoms": 0.145}], "energy_above_that_mixture_meV_per_atom": 32}, "structure": {"cell": {"a": 7.317, "b": 8.806, "c": 9.851}, "sites": [["Fr", "4g", 0, 0.2641, 0], ["As", "4i", 0, 0, 0.34], ["S", "4h", 0, 0.1878, 0.5], ["S", "8m", 0.247, 0, 0.2321]], "relaxed_in": "r²SCAN+rVV10", "before_relaxation": {"source": "a guess, made by putting other elements into another crystal's structure, with its cell estimated from like compounds, by learned potentials and a fit to DFT's volumes", "space_group": "Immm", "cell": {"a": 7.339, "b": 9.372, "c": 9.776}, "sites": [["Fr", "4g", 0, 0.2622, 0], ["As", "4i", 0, 0, 0.338], ["S", "4h", 0, 0.1792, 0.5], ["S", "8m", 0.2488, 0, 0.2279]]}}, "notes_on_the_results": {"notes": ["Through its 4 S, As shares an edge with 1 As. That count leaves out Fr.", "The formation energy is relative to bcc Fr (a calculated form, as the solid has never been made), grey As and orthorhombic S₈.", "The relaxed crystal is itself among the listed phases, one built by analogy with a form of CsPS₃.", "No moments survive from a start with parallel spins.", "The band gap is indirect, from a point near k = (0, 0, 0.25) to Γ. At their nearest, the two edges' k-points lie 0.16 Å⁻¹ apart. The least direct gap lies at a point near k = (0, 0, 0.12). Here k is in the reciprocal axes of the conventional cell."]}, "run_times": {"relaxation_and_ground_state": ["The learned potential PET-MAD, first guess at the structure, which DFT may not use (10 atoms): 8 s on 4 vCPUs (AMD EPYC).", "r²SCAN+rVV10 single point, 3 runs (10 atoms): from 28 s (3×3×3 k-mesh) to 71 s (3×3×3 k-mesh, spin-polarised) on 4 vCPUs (Intel Xeon), summing to 2.3 min.", "r²SCAN+rVV10 relaxation (10 atoms, 3×3×3 k-mesh, 9 steps): 3.1 min on 4 vCPUs (Intel Xeon).", "r²SCAN+rVV10 single point with band energies (10 atoms, 32 k-points, bands at 52 k-points): 17 s on 16 vCPUs (Intel Xeon).", "r²SCAN+rVV10 single point with band energies, 2 runs (10 atoms, 32 k-points): 31 s (bands at 8 k-points) and 51 s (bands at 13 k-points) on 4 vCPUs (Intel Xeon).", "r²SCAN+rVV10+SOC single point with band energies (10 atoms, 3×3×3 k-mesh, bands at 11 k-points): 35 s on 16 vCPUs (Intel Xeon).", "Together these used 42 vCPU-minutes."]}}